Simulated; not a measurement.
{"material": "Fm-3m PbSe(110) on R-3m CuAlO₂(01-12)", "family": "junctions of semiconductors and insulators", "design": {"substrate": "CuAlO2", "film": "PbSe", "fit": 1}, "method": "One abrupt interface between two stoichiometric slabs in vacuum, at 0 K, with the film strained to the substrate. Indices are on the axes of each space group's standard setting. Each crystal was relaxed beforehand in r²SCAN+rVV10 in VASP. The learned potential PET-MAD ranked its faces and endings, and with D3 chose the arrangement, and but for magnetic metals and some other magnets set the film's thinning and inner displacements and each slab's far face, which DFT holds as they are. r²SCAN+rVV10 in our DFT code (PAW, 480 eV, dipole correction) relaxed up to 6 Å on each side of the interface, and the same atoms of each slab alone, for up to three pairs of endings. The values are those of the pair with the highest work of separation less the cost of its two cuts, which is the potential's less what the bare slabs gain in DFT. Band edges are those of the unstrained bulk crystals in HSE06, plus any spin–orbit shift, lined up by the atoms' potentials in each slab's middle, and followed to the interface along any field there. The spin–orbit shifts of PbSe are HSE06's own, on that build. They're how far the whole zone's edges move, against the mean potential, when the coupling is turned on. The spin–orbit shifts of CuAlO₂ are from r²SCAN in VASP.", "check_against_measurements": {"summary": "The valence offsets were compared with published measurements on 103 pairs, whatever face was measured, and the conduction offsets on 40, many of them derived from measured gaps. They were 0.91 and 0.93 eV off (root mean square). Half of the valence offsets were within 0.38 eV, but 19 missed by over 1 eV, and the worst by 3.9 eV. Sorted afterwards, those with a face that is said to be made neutral by a partly filled plane, or with a warning of a field, did no better than predicting no change, and those with a gap of over 6 eV were about 1.2 eV off. The work and the dipole are unchecked. About a fifth of the library was added after this comparison: most of its magnets, ordered alloys and semimetals, every crystal of over 24 atoms, and those with Pr, Nd or a noble gas.", "properties": {"valence offset": {"bar": "missed, with a mean error in a change of 0.92 eV, against a bar of 0.35 and 1.76 for predicting no change", "least_change_taken_as_resolved": "0.95 eV"}, "conduction offset": {"bar": "missed, with a mean error in a change of 0.70 eV, against a bar of 0.35 and 1.42 for predicting no change", "least_change_taken_as_resolved": "0.95 eV"}}}, "known_limit": "Our DFT code often warns that a k-mesh, which is shifted off Γ, lacks the crystal's symmetry. For 107 bulk crystals with that warning, the HSE06 gaps were within 0.1 eV of VASP's. Its effect on the slabs is untested.", "warnings": ["Nothing tests how far the two crystals would react in time, or whether this interface could be grown. Other faces, endings or oxygen contents can give very different values."], "caution": "Some of these results are doubtful; see the notes after them.", "substrate": {"formula": "CuAlO2", "space_group": "R-3m", "lattice_lengths_A": [2.834, 2.834, 16.945], "face": "(01-12)", "cells_in_the_ending": 1, "outer_planes_before_relaxing": "O, CuAl at 0.5 Å, O at 1.0 Å, O at 2.4 Å", "on_the_relaxed_bare_face": "each element's outermost atom lies at a depth of 0.0 Å for O, 0.5 Å for Cu and 0.6 Å for Al", "hse06_gap_eV": 3.49, "r2scan_rvv10_gap_without_spin_orbit_coupling_eV": 2.24, "spin_orbit_coupling_included": true, "bare_ionisation_energy_eV": 5.93, "bare_electron_affinity_eV": 2.43}, "film": {"formula": "PbSe", "space_group": "Fm-3m", "lattice_lengths_A": [6.145, 6.145, 6.145], "face": "(110)", "cells_in_the_ending": 1, "outer_planes_before_relaxing": "PbSe, PbSe at 2.2 Å", "on_the_relaxed_bare_face": "each element's outermost atom lies at a depth of 0.0 Å for Se and 0.1 Å for Pb", "note": "The lattice lengths are the unstrained crystal's, and the bare levels the strained film's.", "hse06_gap_eV": 0.15, "r2scan_rvv10_gap_without_spin_orbit_coupling_eV": 0.57, "spin_orbit_coupling_included": true, "bare_ionisation_energy_eV": 4.62, "bare_electron_affinity_eV": 4.47}, "fit": "2 cells of PbSe(110) on 3 of CuAlO₂(01-12), with [001] along [01-1-1], in 50.0 Å² and 140 atoms; the film is strained by −2.2% and −4.3% in the plane and +2.6% along its normal", "values": {"valence_offset_eV": 1.23, "conduction_offset_eV": -2.11, "work_of_separation_J_per_m2": 0.8, "shortest_distance_across_A": 2.63, "interface_dipole_eV": -0.07, "alignment": "straddling (type I), with the lower conduction edge in PbSe and the higher valence edge in PbSe"}, "standard_errors": {}, "definitions": {"valence_offset_eV": "The film's valence edge less the substrate's.", "conduction_offset_eV": "The film's conduction edge less the substrate's.", "work_of_separation_J_per_m2": "The energy to part the interface into two relaxed slabs, with the film still strained.", "shortest_distance_across_A": "The shortest distance between an atom of the substrate and one of the film.", "interface_dipole_eV": "How far joining raises the film's levels against the substrate's, from where a common vacuum level puts them."}, "search": ["the learned potential PET-MAD, with D3's dispersion, relaxed 32 placings, and has a work of separation of 0.78 J/m² for this one", "CuAlO₂ ends, before relaxing and in one cell of its face, in O, CuAl at 0.5 Å, O at 1.0 Å, O at 2.4 Å", "PbSe ends, before relaxing and in one cell of its face, in PbSe, PbSe at 2.2 Å"], "other_endings": [], "bonding": "shortest distance across 2.63 Å (Pb–O, the film's atom first); contacts within 1.17 times their covalent radii and 0.7 Å of both atoms' shortest: Pb–Cu 4.0 per nm² at 3.19 Å", "structure": {"cell_A": [[0.0, 5.881, 0.0], [-8.503, 0.0, 0.0], [0.0, 0.0, 56.0]], "symbols": "O Cu Al O O Cu Al O O Cu Al O O Cu Al O O Cu Al O O Cu Al O O Cu Al O O Cu Al O O Cu Al O O Cu Al O O Cu Al O O Cu Al O O Cu Al O O Cu Al O O Cu Al O O Cu Al O O Cu Al O O Cu Al O O Cu Al O O Cu Al O O Cu Al O O Cu Al O O Cu Al O O Cu Al O Pb Se Pb Se Pb Se Pb Se Pb Se Pb Se Pb Se Pb Se Pb Se Pb Se Pb Se Pb Se Pb Se Pb Se Pb Se Pb Se Pb Se Pb Se Pb Se Pb Se Pb Se Pb Se", "substrate_atoms": 96, "positions_from_the_learned_potential_A": [[-4.25, 2.82, 7.1], [-4.25, 1.03, 7.59], [-5.67, 3.79, 7.67], [-4.25, 5.09, 8.01], [-5.67, 3.54, 9.5], [-5.67, 1.75, 9.97], [-4.25, 4.71, 9.94], [-5.67, 5.85, 10.45], [-4.25, 4.25, 11.8], [-4.25, 2.47, 12.31], [-5.67, 5.41, 12.31], [-4.25, 0.68, 12.83], [-5.67, 4.94, 14.15], [-5.67, 3.15, 14.67], [-4.25, 0.21, 14.67], [-5.67, 1.36, 15.18], [-4.25, 5.62, 16.5], [-4.25, 3.83, 17.02], [-5.67, 0.89, 17.02], [-4.25, 2.04, 17.54], [-5.67, 0.42, 18.86], [-5.67, 4.51, 19.38], [-4.25, 1.57, 19.38], [-5.68, 2.73, 19.89], [-4.25, 1.13, 21.23], [-4.25, 5.24, 21.69], [-5.68, 2.28, 21.73], [-4.25, 3.45, 22.17], [-5.64, 1.87, 23.62], [-5.64, 0.05, 24.0], [-4.25, 3.14, 23.98], [-5.65, 4.16, 24.55], [-1.42, 2.82, 7.1], [-1.42, 1.03, 7.59], [-2.83, 3.79, 7.67], [-1.42, 5.09, 8.01], [-2.84, 3.54, 9.5], [-2.83, 1.75, 9.97], [-1.42, 4.71, 9.94], [-2.83, 5.85, 10.45], [-1.42, 4.25, 11.8], [-1.42, 2.47, 12.31], [-2.83, 5.41, 12.31], [-1.42, 0.68, 12.83], [-2.83, 4.94, 14.15], [-2.83, 3.15, 14.67], [-1.42, 0.21, 14.67], [-2.83, 1.36, 15.18], [-1.42, 5.62, 16.5], [-1.42, 3.83, 17.02], [-2.83, 0.89, 17.02], [-1.42, 2.04, 17.54], [-2.83, 0.42, 18.86], [-2.83, 4.51, 19.38], [-1.42, 1.57, 19.38], [-2.83, 2.73, 19.89], [-1.42, 1.11, 21.24], [-1.4, 5.21, 21.75], [-2.82, 2.28, 21.73], [-1.4, 3.42, 22.26], [-2.87, 1.87, 23.62], [-2.87, 0.05, 24.0], [-1.42, 3.04, 24.12], [-2.85, 4.16, 24.56], [-7.09, 2.82, 7.1], [-7.09, 1.03, 7.59], [-0.0, 3.79, 7.67], [-7.09, 5.09, 8.01], [-0.0, 3.54, 9.5], [-8.5, 1.75, 9.97], [-7.09, 4.71, 9.94], [-0.0, 5.85, 10.45], [-7.09, 4.25, 11.8], [-7.09, 2.47, 12.31], [0.0, 5.41, 12.31], [-7.09, 0.68, 12.83], [-8.5, 4.94, 14.15], [0.0, 3.15, 14.67], [-7.09, 0.21, 14.67], [0.0, 1.36, 15.18], [-7.09, 5.62, 16.5], [-7.09, 3.83, 17.02], [-8.5, 0.89, 17.02], [-7.09, 2.04, 17.54], [0.0, 0.42, 18.86], [0.0, 4.51, 19.38], [-7.09, 1.57, 19.38], [-0.0, 2.73, 19.91], [-7.09, 1.11, 21.24], [-7.1, 5.21, 21.75], [-8.5, 2.26, 21.76], [-7.1, 3.42, 22.26], [-8.5, 1.82, 23.68], [-8.5, 5.88, 24.14], [-7.08, 3.04, 24.12], [-8.5, 4.09, 24.69], [-2.13, 4.98, 48.87], [-2.12, 2.04, 48.9], [-4.25, 2.04, 46.92], [-4.25, 4.98, 46.9], [-2.13, 4.98, 44.46], [-2.12, 2.04, 44.46], [-4.25, 2.03, 42.33], [-4.25, 4.97, 42.33], [-2.13, 4.97, 40.1], [-2.13, 2.03, 40.1], [-4.25, 2.03, 37.88], [-4.25, 4.97, 37.88], [-2.13, 4.97, 35.65], [-2.13, 2.03, 35.65], [-4.25, 2.03, 33.42], [-4.25, 4.97, 33.42], [-2.14, 4.98, 31.25], [-2.17, 2.04, 31.24], [-4.25, 2.05, 28.77], [-4.25, 4.99, 28.86], [-2.02, 4.93, 26.91], [-2.0, 2.02, 26.75], [-6.38, 4.98, 48.87], [-6.38, 2.04, 48.9], [-8.5, 2.04, 46.92], [-8.5, 4.98, 46.9], [-6.38, 4.98, 44.46], [-6.38, 2.04, 44.46], [-0.0, 2.03, 42.33], [-0.0, 4.97, 42.33], [-6.38, 4.97, 40.1], [-6.38, 2.03, 40.1], [-0.0, 2.03, 37.88], [-0.0, 4.97, 37.88], [-6.38, 4.97, 35.65], [-6.38, 2.03, 35.65], [-0.0, 2.03, 33.42], [-0.0, 4.97, 33.42], [-6.37, 4.98, 31.25], [-6.33, 2.04, 31.23], [-0.0, 2.03, 28.9], [-8.5, 4.98, 29.09], [-6.47, 4.94, 26.91], [-6.5, 2.02, 26.75]], "relaxed_positions_A": [[-4.25, 2.82, 7.1], [-4.25, 1.03, 7.59], [-5.67, 3.79, 7.67], [-4.25, 5.09, 8.01], [-5.67, 3.54, 9.5], [-5.67, 1.75, 9.97], [-4.25, 4.71, 9.94], [-5.67, 5.85, 10.45], [-4.25, 4.25, 11.8], [-4.25, 2.47, 12.31], [-5.67, 5.41, 12.31], [-4.25, 0.68, 12.83], [-5.67, 4.94, 14.15], [-5.67, 3.15, 14.67], [-4.25, 0.21, 14.67], [-5.67, 1.36, 15.18], [-4.25, 5.62, 16.5], [-4.25, 3.83, 17.02], [-5.67, 0.89, 17.02], [-4.25, 2.04, 17.54], [-5.67, 0.42, 18.86], [-5.67, 4.51, 19.38], [-4.25, 1.57, 19.38], [-5.68, 2.73, 19.89], [-4.25, 1.13, 21.22], [-4.25, 5.23, 21.69], [-5.68, 2.27, 21.73], [-4.25, 3.45, 22.17], [-5.64, 1.85, 23.61], [-5.64, 0.03, 24.0], [-4.25, 3.12, 23.98], [-5.65, 4.14, 24.53], [-1.42, 2.82, 7.1], [-1.42, 1.03, 7.59], [-2.83, 3.79, 7.67], [-1.42, 5.09, 8.01], [-2.84, 3.54, 9.5], [-2.83, 1.75, 9.97], [-1.42, 4.71, 9.94], [-2.83, 5.85, 10.45], [-1.42, 4.25, 11.8], [-1.42, 2.47, 12.31], [-2.83, 5.41, 12.31], [-1.42, 0.68, 12.83], [-2.83, 4.94, 14.15], [-2.83, 3.15, 14.67], [-1.42, 0.21, 14.67], [-2.83, 1.36, 15.18], [-1.42, 5.62, 16.5], [-1.42, 3.83, 17.02], [-2.83, 0.89, 17.02], [-1.42, 2.04, 17.54], [-2.83, 0.42, 18.86], [-2.83, 4.51, 19.38], [-1.42, 1.57, 19.38], [-2.83, 2.73, 19.89], [-1.42, 1.11, 21.24], [-1.4, 5.2, 21.74], [-2.82, 2.27, 21.73], [-1.4, 3.41, 22.25], [-2.87, 1.85, 23.61], [-2.87, 0.03, 24.0], [-1.42, 3.03, 24.12], [-2.85, 4.14, 24.53], [-7.09, 2.82, 7.1], [-7.09, 1.03, 7.59], [-0.0, 3.79, 7.67], [-7.09, 5.09, 8.01], [-0.0, 3.54, 9.5], [-8.5, 1.75, 9.97], [-7.09, 4.71, 9.94], [-0.0, 5.85, 10.45], [-7.09, 4.25, 11.8], [-7.09, 2.47, 12.31], [0.0, 5.41, 12.31], [-7.09, 0.68, 12.83], [-8.5, 4.94, 14.15], [0.0, 3.15, 14.67], [-7.09, 0.21, 14.67], [0.0, 1.36, 15.18], [-7.09, 5.62, 16.5], [-7.09, 3.83, 17.02], [-8.5, 0.89, 17.02], [-7.09, 2.04, 17.54], [0.0, 0.42, 18.86], [0.0, 4.51, 19.38], [-7.09, 1.57, 19.38], [0.0, 2.73, 19.9], [-7.09, 1.11, 21.24], [-7.1, 5.2, 21.74], [-8.5, 2.26, 21.76], [-7.1, 3.41, 22.25], [-8.5, 1.8, 23.67], [-8.5, 5.86, 24.12], [-7.08, 3.03, 24.12], [-8.5, 4.08, 24.66], [-2.12, 4.97, 48.86], [-2.12, 2.03, 48.89], [-4.25, 2.03, 46.91], [-4.25, 4.97, 46.89], [-2.13, 4.97, 44.45], [-2.12, 2.03, 44.44], [-4.25, 2.03, 42.32], [-4.25, 4.97, 42.32], [-2.12, 4.97, 40.09], [-2.12, 2.03, 40.09], [-4.25, 2.03, 37.87], [-4.25, 4.97, 37.87], [-2.12, 4.97, 35.64], [-2.12, 2.03, 35.64], [-4.25, 2.03, 33.41], [-4.25, 4.97, 33.41], [-2.14, 4.96, 31.26], [-2.16, 2.02, 31.2], [-4.25, 2.02, 28.81], [-4.25, 4.95, 28.86], [-2.04, 4.92, 26.91], [-2.02, 2.0, 26.71], [-6.38, 4.97, 48.86], [-6.37, 2.03, 48.89], [-8.5, 2.03, 46.91], [-8.5, 4.97, 46.89], [-6.38, 4.97, 44.45], [-6.37, 2.03, 44.44], [0.0, 2.03, 42.32], [0.0, 4.97, 42.32], [-6.38, 4.97, 40.09], [-6.38, 2.03, 40.09], [0.0, 2.03, 37.87], [0.0, 4.97, 37.87], [-6.38, 4.97, 35.64], [-6.38, 2.03, 35.64], [0.0, 2.03, 33.41], [0.0, 4.97, 33.41], [-6.37, 4.96, 31.26], [-6.34, 2.02, 31.2], [-0.0, 2.0, 28.9], [-8.5, 4.94, 29.09], [-6.47, 4.92, 26.91], [-6.49, 2.0, 26.71]], "largest_force_eV_per_A": 0.057}, "notes_on_the_results": {"warnings": ["Spin–orbit coupling may close or invert PbSe's gap, so its edges may be out by a few tenths of an eV.", "The comparison with measurements had no search of the whole zone, and took every spin–orbit shift from r²SCAN, so it doesn't test how the edges of PbSe are found here."]}, "run_times": ["structure search with the learned potential PET-MAD and D3 (140 atoms): 227 s on 16 vCPUs (AMD EPYC).", "r²SCAN+rVV10 potentials and edges of a bulk crystal in our DFT code, 2 runs (2 to 4 atoms): 4 to 5 s each on 16 vCPUs (AMD EPYC).", "HSE06 band edges of a bulk crystal in our DFT code, 2 runs (2 to 4 atoms): 6 s each on 16 vCPUs (AMD EPYC).", "r²SCAN+rVV10 relaxation of a slab in our DFT code, 3 runs (44 to 140 atoms): 82 to 309 s each on 16 vCPUs (AMD EPYC, Intel Xeon).", "r²SCAN+rVV10 single point of a slab in our DFT code, 3 runs (44 to 140 atoms): 43 to 259 s each on 16 vCPUs (AMD EPYC, Intel Xeon).", "HSE06 band edges of CuAlO₂, at listed points and over the zone, in our DFT code (4 atoms): 10 s on 16 vCPUs (Intel Xeon).", "HSE06 band edges of PbSe, at listed points and over the zone, in our DFT code (2 atoms): 9 s on 16 vCPUs (Intel Xeon).", "HSE06 band edges of PbSe over the zone, without and with spin–orbit coupling, each started from r²SCAN, in our DFT code (2 atoms): 41 s on 16 vCPUs (Intel Xeon)."]}